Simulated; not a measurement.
{"subject": "Diffusion of S along the (20-21)[1-210] symmetric tilt boundary of Ru (hcp)", "series": ["Solutes and the host's own atoms diffusing along the (20-21)[1-210] symmetric tilt boundary of Ru (hcp), in which the moving element changes", "Diffusion of S along grain boundaries of Ru (hcp), in which the boundary changes", "Diffusion of S along the (20-21)[1-210] symmetric tilt boundary of metals, in which the host changes"], "method": "Plane-wave PAW r²SCAN, at a cutoff of 450 eV, with no spin–orbit coupling, zero-point energy, tunnelling or entropy. The periodic cell has 132 sites and one defect, 8.1 Å from its images. Its size is fixed, as are the atoms at its second boundary, 12.5 Å away. The perfect crystal's cell has 96 sites, and meshes that are about as dense. A learned potential proposed the defect's forms and the hops between them, some of several atoms at once, within about 4.5 Å of the boundary. An optimiser of ours then relaxed on r²SCAN's forces the forms that might be lowest, and the forms and saddles of the lowest routes, aiming at 0.03 eV/Å, on 5 k-points and with a Gaussian smearing of 0.25 eV. Those runs had no spin. It passed by those of the host's hops that the potential, corrected by the case's DFT results, put about 0.3 eV or more under their route's top. Hops in which atoms pass from site to site in a ring round the cell were left out. Each relaxed hop was traced from end to end, in steps that move no atom by more than about 1 Å, so a short one may have no points but its ends and its top. No frequencies were calculated. Each energy is a single point on 33 k-points, with a search for lower electronic states, extrapolated from a smearing of 0.15 eV. There the program solves a few k-points and interpolates to the rest, and the search's trials take a coarser mesh. The other methods are such single points on r²SCAN's deciding structures, on 33 k-points, scaled to their own volume of Ru: PBEsol (360 eV, lengths × 0.9954) and RPBE (360 eV, lengths × 1.0116). Lengths, charges and moments are r²SCAN's. A route is a chain of hops that carries S on without end, at least partly along the named direction, and its migration barrier is its highest point over that defect's lowest form. A guest and its vacancy or extra atom travel together, within about half the cell's width, so routes on which they part are left out. Each activation energy counts from the lowest state in its own cell, so where the boundary binds the mover it can have a higher one than the crystal and still carry more. An activation energy adds the cost of forming that defect from the lowest state of S in the same cell, with the host's atoms taken from or given to the perfect crystal.", "known_errors": "In random cases without a gap, a second search, twice as hard and on another potential, changed the easiest direction's value by 0.03 eV on average (2% of the mean value), and by over 0.1 eV in 4 of 32, and the other direction's by 0.02 eV on average (1% of the mean value), and by over 0.1 eV in 3 of 32. In tests, mostly of metals' grain boundaries, a new search in a cell of about twice the area changed the easiest direction's value by 0.15 eV on average (8% of the mean value), and by over 0.1 eV in 7 of 12, and the other direction's by 0.13 eV on average (6% of the mean value), and by over 0.1 eV in 3 of 11. One ordered boundary or interface at 0 K isn't a real one, which is more disordered and has many routes.", "lab_check": "This sort missed its lab check, of activation energies in metals. Differences between guests in one metal were off by 0.41 eV, or 148% of their measured size. Differences between metals' self-diffusion were off by 0.50 eV, or 54% of their measured size. Most guests' measurements are of the triple product, which includes segregation, and were compared with the route's top over the guest in the perfect crystal. The median of three of our higher-energy boundaries stood for a polycrystal. Each was taken in its easiest direction, though a real polycrystal needs the harder ones too.", "clean_boundary": {"method": "r²SCAN", "crystal": "hcp", "disorientation_deg": 30.73, "energy_J_m2": 1.03, "excess_volume_A": 0.12, "work_of_separation_J_m2": 5.5, "roomiest_hole_radius_A": 2.03, "roomiest_hole_radius_in_the_bulk_A": 1.89, "repeat_in_coincidence_cells": 1, "found_by": "A search of 1,447 trials on interatomic potentials, ranked by the learned PET-MAD, varied the grains' slide, the boundary's number of atoms and its repeat, at the crystal's composition. r²SCAN relaxed the lowest candidates, and this is the lowest of those that ended soundly, or the simplest that ties with it."}, "in_the_perfect_crystal": [{"defect": "S on a site", "searched": {"PET-MAD": {"starts": 5, "forms": 1}, "r²SCAN": {"forms": 1}}, "forms": [{"form": "A", "S": {"neighbours_A": {"Ru": [2.36, 2.36, 2.52, 2.52, 2.56, 2.56, 2.81, 2.81, 2.95]}, "next_atom_beyond_those_A": 2.99, "Voronoi_volume_A3": 13.7, "from_the_nearest_Ru_site_A": 0.48, "Bader_charge_e": -0.56}, "over_the_lowest_form_eV": {"r²SCAN": 0.0}}], "lowest_form_over_the_lowest_state_of_S_here_eV": {"r²SCAN": 0.0, "PBEsol": 0.0, "RPBE": 0.0}}, {"defect": "S in place of Ru, with one Ru vacancy", "searched": {"PET-MAD": {"starts": 40, "forms": 14, "paths": 136}, "r²SCAN": {"forms": 2, "paths": 1, "further_tops_looked_at": 6}}, "forms": [{"form": "A", "S": {"neighbours_A": {"Ru": [2.31, 2.31, 2.31, 2.31]}, "next_atom_beyond_those_A": 3.04, "Voronoi_volume_A3": 16.5, "from_the_nearest_Ru_site_A": 1.32, "Bader_charge_e": -0.5}, "emptiest_Ru_site_before_it_was_emptied": {"neighbours_A": {"Ru": [2.64, 2.64, 2.64, 2.64, 2.64, 2.64, 2.7, 2.7, 2.7, 2.7, 2.7, 2.7]}, "next_atom_beyond_those_A": 3.78, "Voronoi_volume_A3": 13.5}, "nearest_atom_to_that_site_now_A": 1.32, "S_to_that_A": 1.32, "over_the_lowest_form_eV": {"r²SCAN": 0.0}}, {"form": "B", "S": {"neighbours_A": {"Ru": [2.24, 2.27, 2.27, 2.59, 2.89, 2.89, 2.9, 2.9]}, "next_atom_beyond_those_A": 3.5, "Voronoi_volume_A3": 16.3, "from_the_nearest_Ru_site_A": 1.36, "Bader_charge_e": -0.49}, "emptiest_Ru_site_before_it_was_emptied": {"neighbours_A": {"Ru": [2.64, 2.64, 2.64, 2.64, 2.64, 2.64, 2.7, 2.7, 2.7, 2.7, 2.7, 2.7]}, "next_atom_beyond_those_A": 3.78, "Voronoi_volume_A3": 13.5}, "nearest_atom_to_that_site_now_A": 1.36, "S_to_that_A": 1.36, "over_the_lowest_form_eV": {"r²SCAN": 0.03}}], "lowest_form_over_the_lowest_state_of_S_here_eV": {"r²SCAN": 1.75, "PBEsol": 2.05, "RPBE": 1.69}, "main_hops": [{"hop": 1, "between_forms": ["A", "B"], "atoms_that_move_A": [["Ru", 2.58], ["S", 1.38]], "S_at_the_top": {"neighbours_A": {"Ru": [2.24, 2.34, 2.37, 2.37, 2.38]}, "next_atom_beyond_those_A": 2.7, "Voronoi_volume_A3": 12.3, "Bader_charge_e": -0.58}, "top_over_its_two_ends_eV": {"r²SCAN": [1.63, 1.6]}, "top_over_the_lowest_form_eV": {"r²SCAN": 1.63}}], "lowest_route_in_any_direction": {"hops_in_a_repeat": 4, "repeat_A": 4.26, "highest_hop": 1, "migration_barrier_eV": {"r²SCAN": 1.63, "PBEsol": 1.6, "RPBE": 1.5}}}, {"defect": "S as an interstitial, or on a site beside an interstitial Ru atom", "searched": {"PET-MAD": {"starts": 57, "forms": 5, "paths": 52}, "r²SCAN": {"forms": 2, "paths": 1}}, "forms": [{"form": "A", "S": {"neighbours_A": {"Ru": [2.12, 2.12, 2.13, 2.13, 2.13, 2.13]}, "next_atom_beyond_those_A": 3.34, "Voronoi_volume_A3": 9.6, "from_the_nearest_Ru_site_A": 1.89, "Bader_charge_e": -0.52}, "over_the_lowest_form_eV": {"r²SCAN": 0.0}}, {"form": "B", "S": {"neighbours_A": {"Ru": [2.03, 2.06, 2.06, 2.07]}, "next_atom_beyond_those_A": 2.79, "Voronoi_volume_A3": 11.5, "from_the_nearest_Ru_site_A": 1.49, "Bader_charge_e": -0.34}, "over_the_lowest_form_eV": {"r²SCAN": 0.59}}], "lowest_form_over_the_lowest_state_of_S_here_eV": {"r²SCAN": 2.09, "PBEsol": 2.24, "RPBE": 1.91}, "main_hops": [{"hop": 1, "between_forms": ["A", "B"], "atoms_that_move_A": [["S", 1.62]], "S_at_the_top": {"neighbours_A": {"Ru": [2.02, 2.02, 2.03]}, "next_atom_beyond_those_A": 2.31, "Voronoi_volume_A3": 10.7, "Bader_charge_e": -0.44}, "top_over_its_two_ends_eV": {"r²SCAN": [0.9, 0.31]}, "top_over_the_lowest_form_eV": {"r²SCAN": 0.9}}], "lowest_route_in_any_direction": {"hops_in_a_repeat": 2, "repeat_A": 2.7, "highest_hop": 1, "migration_barrier_eV": {"r²SCAN": 0.9, "PBEsol": 0.99, "RPBE": 0.86}}}], "at_the_boundary": [{"defect": "S on a site", "searched": {"PET-MAD": {"starts": 25, "forms": 8}, "r²SCAN": {"forms": 1}}, "forms": [{"form": "A", "S": {"height_A": 1.38, "neighbours_A": {"Ru": [2.41, 2.44, 2.45, 2.47, 2.47, 2.63, 2.64, 2.81, 2.81, 3.06]}, "next_atom_beyond_those_A": 3.42, "Voronoi_volume_A3": 13.5, "from_the_nearest_Ru_site_A": 0.3, "Bader_charge_e": -0.63}, "over_the_lowest_form_eV": {"r²SCAN": 0.0}}], "lowest_form_over_the_lowest_state_of_S_here_eV": {"r²SCAN": 0.0, "PBEsol": 0.0, "RPBE": 0.0}}, {"defect": "S in place of Ru, with one Ru vacancy", "searched": {"PET-MAD": {"starts": 198, "forms": 182, "paths": 524}, "r²SCAN": {"forms": 23, "paths": 15, "further_tops_looked_at": 13}}, "forms": [{"form": "A", "S": {"height_A": 0.86, "neighbours_A": {"Ru": [2.27, 2.28, 2.29, 2.3]}, "next_atom_beyond_those_A": 2.63, "Voronoi_volume_A3": 15.1, "from_the_nearest_Ru_site_A": 1.39, "Bader_charge_e": -0.55}, "emptiest_Ru_site_before_it_was_emptied": {"height_A": 1.18, "neighbours_A": {"Ru": [2.35, 2.59, 2.59, 2.62, 2.62, 2.66, 2.66, 2.7, 2.7, 2.73]}, "next_atom_beyond_those_A": 3.58, "Voronoi_volume_A3": 13.9}, "nearest_atom_to_that_site_now_A": 1.39, "S_to_that_A": 1.39, "over_the_lowest_form_eV": {"r²SCAN": 0.0}}, {"form": "B", "S": {"height_A": 1.43, "neighbours_A": {"Ru": [2.37, 2.38, 2.41, 2.5, 2.53, 2.56, 2.67, 2.9]}, "next_atom_beyond_those_A": 3.18, "Voronoi_volume_A3": 14.3, "from_the_nearest_Ru_site_A": 0.3, "Bader_charge_e": -0.62}, "emptiest_Ru_site_before_it_was_emptied": {"height_A": 1.18, "neighbours_A": {"Ru": [2.35, 2.59, 2.59, 2.62, 2.62, 2.66, 2.66, 2.7, 2.7, 2.73]}, "next_atom_beyond_those_A": 3.58, "Voronoi_volume_A3": 13.9}, "nearest_atom_to_that_site_now_A": 2.14, "S_to_that_A": 2.55, "over_the_lowest_form_eV": {"r²SCAN": 0.6}}, {"form": "C", "S": {"height_A": 1.44, "neighbours_A": {"Ru": [2.39, 2.39, 2.44, 2.47, 2.51, 2.55, 2.77, 2.82, 2.97]}, "next_atom_beyond_those_A": 3.44, "Voronoi_volume_A3": 14.5, "from_the_nearest_Ru_site_A": 0.27, "Bader_charge_e": -0.64}, "emptiest_Ru_site_before_it_was_emptied": {"height_A": 1.33, "neighbours_A": {"Ru": [2.62, 2.62, 2.63, 2.64, 2.65, 2.65, 2.66, 2.66, 2.66, 2.7, 2.7]}, "next_atom_beyond_those_A": 3.62, "Voronoi_volume_A3": 13.9}, "nearest_atom_to_that_site_now_A": 2.55, "S_to_that_A": 2.59, "over_the_lowest_form_eV": {"r²SCAN": 0.94}}, {"form": "D", "S": {"height_A": 0.0, "neighbours_A": {"Ru": [2.23, 2.32, 2.32, 2.56]}, "next_atom_beyond_those_A": 2.99, "Voronoi_volume_A3": 16.9, "from_the_nearest_Ru_site_A": 1.29, "Bader_charge_e": -0.5}, "emptiest_Ru_site_before_it_was_emptied": {"height_A": 0.0, "neighbours_A": {"Ru": [2.64, 2.64, 2.66, 2.66, 2.66, 2.66, 2.66, 2.66, 2.66, 2.66, 2.7, 2.7]}, "next_atom_beyond_those_A": 3.72, "Voronoi_volume_A3": 13.4}, "nearest_atom_to_that_site_now_A": 1.36, "S_to_that_A": 1.36, "over_the_lowest_form_eV": {"r²SCAN": 1.69}}, {"form": "E", "S": {"height_A": 0.85, "neighbours_A": {"Ru": [2.25, 2.27, 2.49, 2.49, 2.62, 2.79]}, "next_atom_beyond_those_A": 3.01, "Voronoi_volume_A3": 16.1, "from_the_nearest_Ru_site_A": 1.08, "Bader_charge_e": -0.53}, "emptiest_Ru_site_before_it_was_emptied": {"height_A": 2.2, "neighbours_A": {"Ru": [2.63, 2.63, 2.64, 2.64, 2.64, 2.66, 2.66, 2.7, 2.7, 2.72, 2.72, 2.75]}, "next_atom_beyond_those_A": 3.77, "Voronoi_volume_A3": 13.5}, "nearest_atom_to_that_site_now_A": 1.67, "S_to_that_A": 1.67, "over_the_lowest_form_eV": {"r²SCAN": 2.19}}], "lowest_form_over_the_lowest_state_of_S_here_eV": {"r²SCAN": 0.68, "PBEsol": 0.86, "RPBE": 0.6}, "main_hops": [{"hop": 1, "between_forms": ["B", "A"], "atoms_that_move_A": [["S", 1.32]], "S_at_the_top": {"height_A": 1.2, "neighbours_A": {"Ru": [2.3, 2.31, 2.36, 2.4]}, "next_atom_beyond_those_A": 2.82, "Voronoi_volume_A3": 15.1, "Bader_charge_e": -0.59}, "top_over_its_two_ends_eV": {"r²SCAN": [0.06, 0.66]}, "top_over_the_lowest_form_eV": {"r²SCAN": 0.66}}, {"hop": 2, "between_forms": ["B", "C"], "atoms_that_move_A": [["Ru", 2.63]], "Ru_at_the_top": {"height_A": 0.99, "neighbours_A": {"Ru": [2.4, 2.49, 2.58, 2.63], "S": [2.55]}, "next_atom_beyond_those_A": 3.04, "Voronoi_volume_A3": 16.9, "Bader_charge_e": 0.13}, "top_over_its_two_ends_eV": {"r²SCAN": [1.1, 0.75]}, "top_over_the_lowest_form_eV": {"r²SCAN": 1.7}}, {"hop": 3, "between_forms": ["C", "C"], "atoms_that_move_A": [["Ru", 2.65]], "Ru_at_the_top": {"height_A": 1.19, "neighbours_A": {"S": [2.25], "Ru": [2.63, 2.65, 2.76, 2.76, 2.83, 2.84, 2.87]}, "next_atom_beyond_those_A": 3.19, "Voronoi_volume_A3": 17.4, "Bader_charge_e": 0.09}, "top_over_its_two_ends_eV": {"r²SCAN": [0.81, 0.81]}, "top_over_the_lowest_form_eV": {"r²SCAN": 1.75}}, {"hop": 4, "between_forms": ["D", "E"], "atoms_that_move_A": [["Ru", 2.71], ["S", 1.1]], "S_at_the_top": {"height_A": 0.17, "neighbours_A": {"Ru": [2.25, 2.29, 2.31, 2.4, 2.41, 2.63, 2.67, 2.8]}, "next_atom_beyond_those_A": 2.94, "Voronoi_volume_A3": 12.3, "Bader_charge_e": -0.59}, "top_over_its_two_ends_eV": {"r²SCAN": [1.75, 1.25]}, "top_over_the_lowest_form_eV": {"r²SCAN": 3.44}}], "lowest_route_along_[1-210]": {"hops_in_a_repeat": 5, "repeat_A": {"[1-210]": 2.7, "[10-1-4]": 0.0}, "highest_hop": 3, "migration_barrier_eV": {"r²SCAN": 1.75, "PBEsol": 1.79, "RPBE": 1.65}}, "lowest_route_along_[10-1-4]": {"hops_in_a_repeat": 17, "repeat_A": {"[1-210]": 1.35, "[10-1-4]": 8.84}, "highest_hop": 4, "migration_barrier_eV": {"r²SCAN": 3.44, "PBEsol": 3.58, "RPBE": 3.23}}}, {"defect": "S as an interstitial, or on a site beside an interstitial Ru atom", "searched": {"PET-MAD": {"starts": 138, "forms": 36, "paths": 287}, "r²SCAN": {"forms": 12, "paths": 9, "further_tops_looked_at": 11}}, "forms": [{"form": "A", "S": {"height_A": 0.01, "neighbours_A": {"Ru": [2.16, 2.16, 2.19, 2.19, 2.19, 2.19, 2.64, 2.66]}, "next_atom_beyond_those_A": 3.49, "Voronoi_volume_A3": 9.9, "from_the_nearest_Ru_site_A": 2.02, "Bader_charge_e": -0.62}, "over_the_lowest_form_eV": {"r²SCAN": 0.0}}, {"form": "B", "S": {"height_A": 0.0, "neighbours_A": {"Ru": [2.17, 2.17, 2.17, 2.17, 2.17, 2.17, 2.6]}, "next_atom_beyond_those_A": 3.37, "Voronoi_volume_A3": 10.1, "from_the_nearest_Ru_site_A": 1.96, "Bader_charge_e": -0.58}, "over_the_lowest_form_eV": {"r²SCAN": 0.02}}, {"form": "C", "S": {"height_A": 0.0, "neighbours_A": {"Ru": [2.15, 2.15, 2.16, 2.16, 2.16, 2.16]}, "next_atom_beyond_those_A": 3.38, "Voronoi_volume_A3": 10.7, "from_the_nearest_Ru_site_A": 1.95, "Bader_charge_e": -0.52}, "over_the_lowest_form_eV": {"r²SCAN": 0.35}}, {"form": "D", "S": {"height_A": 3.46, "neighbours_A": {"Ru": [2.03, 2.1, 2.13, 2.13]}, "next_atom_beyond_those_A": 2.53, "Voronoi_volume_A3": 11.1, "from_the_nearest_Ru_site_A": 1.1, "Bader_charge_e": -0.46}, "host_atoms_well_off_their_sites": 1, "over_the_lowest_form_eV": {"r²SCAN": 2.44}}, {"form": "E", "S": {"height_A": 3.84, "neighbours_A": {"Ru": [2.09, 2.1, 2.1, 2.16, 2.17, 2.24]}, "next_atom_beyond_those_A": 3.26, "Voronoi_volume_A3": 9.9, "from_the_nearest_Ru_site_A": 1.7, "Bader_charge_e": -0.51}, "over_the_lowest_form_eV": {"r²SCAN": 2.45}}], "lowest_form_over_the_lowest_state_of_S_here_eV": {"r²SCAN": 0.98, "PBEsol": 0.98, "RPBE": 0.83}, "main_hops": [{"hop": 1, "between_forms": ["C", "B"], "atoms_that_move_A": [["S", 1.57]], "S_at_the_top": {"height_A": 0.0, "neighbours_A": {"Ru": [2.09, 2.09, 2.1, 2.1]}, "next_atom_beyond_those_A": 2.6, "Voronoi_volume_A3": 10.7, "Bader_charge_e": -0.53}, "top_over_its_two_ends_eV": {"r²SCAN": [0.86, 1.18]}, "top_over_the_lowest_form_eV": {"r²SCAN": 1.21}}, {"hop": 2, "between_forms": ["E", "one that isn't listed"], "atoms_that_move_A": [["S", 2.29], ["Ru", 1.01]], "S_at_the_top": {"height_A": 3.04, "neighbours_A": {"Ru": [2.02, 2.04, 2.04, 2.24]}, "next_atom_beyond_those_A": 2.62, "Voronoi_volume_A3": 10.9, "Bader_charge_e": -0.42}, "top_over_the_lowest_form_eV": {"r²SCAN": 3.25}}, {"hop": 3, "between_forms": ["D", "E"], "atoms_that_move_A": [["S", 2.98], ["Ru", 0.9]], "S_at_the_top": {"height_A": 3.55, "neighbours_A": {"Ru": [2.0, 2.02, 2.02]}, "next_atom_beyond_those_A": 2.58, "Voronoi_volume_A3": 10.5, "Bader_charge_e": -0.45}, "top_over_its_two_ends_eV": {"r²SCAN": [0.88, 0.86]}, "top_over_the_lowest_form_eV": {"r²SCAN": 3.32}}], "lowest_route_along_[1-210]": {"hops_in_a_repeat": 2, "repeat_A": {"[1-210]": 2.7, "[10-1-4]": 0.0}, "highest_hop": 1, "migration_barrier_eV": {"r²SCAN": 1.21, "PBEsol": 1.26, "RPBE": 1.13}}, "lowest_route_along_[10-1-4]": {"hops_in_a_repeat": 8, "repeat_A": {"[1-210]": 4.06, "[10-1-4]": 8.84}, "highest_hop": 3, "migration_barrier_eV": {"r²SCAN": 3.32, "PBEsol": 3.47, "RPBE": 3.08}}}], "result": {"in the perfect crystal": {"carried_in_r²SCAN_by": "S as an interstitial, or on a site beside an interstitial Ru atom", "activation_energy_eV": {"r²SCAN": 2.99, "PBEsol": 3.23, "RPBE": 2.76}}, "along [1-210]": {"carried_in_r²SCAN_by": "S as an interstitial, or on a site beside an interstitial Ru atom", "activation_energy_eV": {"r²SCAN": 2.19, "PBEsol": 2.24, "RPBE": 1.96}}, "along [10-1-4]": {"carried_in_r²SCAN_by": "S in place of Ru, with one Ru vacancy", "activation_energy_eV": {"r²SCAN": 4.12, "PBEsol": 4.44, "RPBE": 3.83}}, "segregation_energy_eV_negative_if_bound": {"r²SCAN": -1.59, "PBEsol": -1.59, "RPBE": -1.43}, "easiest_top_over_the_lowest_state_in_the_perfect_crystal_eV": {"r²SCAN": 0.6, "PBEsol": 0.65, "RPBE": 0.53}, "easiest_direction_less_the_perfect_crystal_eV": {"r²SCAN": -0.8, "PBEsol": -1.0, "RPBE": -0.81}, "agreement": "The methods agree on the sign. In r²SCAN, PBEsol and RPBE the activation energy is lower along the boundary. They span 0.20 eV, or 20% of the largest.", "with_the_segregation_energy_counted": {"about": "That difference plus the segregation energy is the change in the activation energy of the flux of S, while it's dilute and in equilibrium with the perfect crystal. A strongly bound one soon fills its sites, and then gains less.", "easiest_direction_less_the_perfect_crystal_eV": {"r²SCAN": -2.39, "PBEsol": -2.59, "RPBE": -2.23}, "agreement": "The methods agree on the sign. In r²SCAN, PBEsol and RPBE that flux has a lower activation energy along the boundary. They span 0.36 eV, or 14% of the largest."}, "log10_rates": {"about": "The common logarithm of (kT/h) exp(−E/kT), per second, with that activation energy as E. The prefactor is assumed, and entropies and correlation are left out, so it may be off by a few powers of ten.", "at_100_C": {"easiest direction": {"r²SCAN": -16.7, "PBEsol": -17.4, "RPBE": -13.6, "spread": 3.8}, "perfect crystal": {"r²SCAN": -27.5, "PBEsol": -30.7, "RPBE": -24.4, "spread": 6.3}}, "at_400_C": {"easiest direction": {"r²SCAN": -3.2, "PBEsol": -3.6, "RPBE": -1.5, "spread": 2.1}, "perfect crystal": {"r²SCAN": -9.2, "PBEsol": -11.0, "RPBE": -7.5, "spread": 3.5}}}}, "structures": {"of": "S as an interstitial, or on a site beside an interstitial Ru atom, at the boundary, relaxed in r²SCAN", "cell_A": [[8.1123, 0.0, 0.0], [-4.0562, 8.8405, 0.0], [0.0, 0.0, 25.0707]], "boundary_at_z_A": 12.54, "symbols": "Ru Ru Ru Ru Ru Ru Ru Ru Ru Ru Ru Ru Ru Ru Ru Ru Ru Ru Ru Ru Ru Ru Ru Ru Ru Ru Ru Ru Ru Ru Ru Ru Ru Ru Ru Ru Ru Ru Ru Ru Ru Ru Ru Ru Ru Ru Ru Ru Ru Ru Ru Ru Ru Ru Ru Ru Ru Ru Ru Ru Ru Ru Ru Ru Ru Ru Ru Ru Ru Ru Ru Ru Ru Ru Ru Ru Ru Ru Ru Ru Ru Ru Ru Ru Ru Ru Ru Ru Ru Ru Ru Ru Ru Ru Ru Ru Ru Ru Ru Ru Ru Ru Ru Ru Ru Ru Ru Ru Ru Ru Ru Ru Ru Ru Ru Ru Ru Ru Ru Ru Ru Ru Ru Ru Ru Ru Ru Ru Ru Ru Ru Ru S", "lowest_form_A": [[1.35, 8.22, 0.0], [1.35, 1.65, 0.0], [1.35, 4.11, 1.18], [0.0, 6.35, 1.33], [0.0, 6.35, 23.74], [1.35, 4.11, 23.9], [4.06, 8.22, 0.0], [4.06, 1.65, 0.0], [4.06, 4.11, 1.18], [2.7, 6.35, 1.33], [2.7, 6.35, 23.74], [4.06, 4.11, 23.9], [6.76, 8.22, 0.0], [6.76, 1.65, 0.0], [6.76, 4.11, 1.18], [5.41, 6.35, 1.33], [5.41, 6.35, 23.74], [6.76, 4.11, 23.9], [1.35, 0.0, 2.19], [-0.0, 2.24, 2.35], [-0.0, 4.71, 3.38], [1.35, 6.99, 3.5], [-0.0, 0.61, 4.46], [1.35, 2.86, 4.64], [1.35, 5.35, 5.59], [0.0, 7.61, 5.78], [1.35, 1.23, 6.7], [-0.0, 3.49, 6.88], [-0.01, 5.98, 7.85], [1.35, 8.24, 8.02], [0.0, 1.84, 8.98], [1.38, 4.11, 9.09], [1.38, 6.6, 10.1], [0.0, 8.83, 10.3], [1.36, 2.46, 11.19], [0.1, 4.67, 11.24], [-0.04, 0.68, 12.54], [0.09, 4.68, 13.83], [1.36, 2.46, 13.88], [0.0, 8.84, 14.77], [1.38, 6.6, 14.97], [1.38, 4.11, 15.98], [0.0, 1.84, 16.09], [1.35, 8.24, 17.05], [-0.0, 5.98, 17.22], [-0.0, 3.49, 18.19], [1.35, 1.23, 18.37], [0.0, 7.61, 19.29], [1.35, 5.35, 19.48], [1.35, 2.86, 20.43], [-0.0, 0.61, 20.61], [1.35, 7.0, 21.57], [-0.0, 4.71, 21.7], [-0.0, 2.24, 22.72], [1.35, 0.0, 22.88], [4.05, 0.0, 2.2], [2.7, 2.25, 2.36], [2.7, 4.71, 3.37], [4.06, 6.99, 3.5], [2.7, 0.61, 4.46], [4.06, 2.86, 4.64], [4.05, 5.35, 5.59], [2.7, 7.61, 5.78], [4.05, 1.23, 6.7], [2.7, 3.48, 6.87], [2.7, 5.98, 7.83], [4.05, 8.23, 8.02], [2.7, 1.84, 8.98], [4.03, 4.11, 9.09], [4.02, 6.6, 10.1], [2.7, 8.85, 10.3], [4.03, 2.46, 11.19], [2.7, 4.72, 11.34], [2.7, 0.63, 12.54], [2.7, 7.2, 12.53], [2.7, 4.73, 13.74], [4.04, 2.47, 13.88], [2.7, 8.85, 14.77], [4.03, 6.6, 14.97], [4.03, 4.11, 15.98], [2.7, 1.84, 16.09], [4.05, 8.24, 17.05], [2.7, 5.98, 17.24], [2.7, 3.48, 18.2], [4.05, 1.23, 18.37], [2.7, 7.61, 19.29], [4.05, 5.35, 19.48], [4.06, 2.86, 20.43], [2.7, 0.61, 20.61], [4.06, 7.0, 21.57], [2.7, 4.71, 21.7], [2.7, 2.25, 22.72], [4.05, 0.0, 22.88], [6.76, 0.0, 2.19], [5.41, 2.24, 2.35], [5.41, 4.71, 3.38], [6.76, 6.99, 3.51], [5.41, 0.61, 4.46], [6.76, 2.86, 4.64], [6.76, 5.35, 5.59], [5.41, 7.61, 5.78], [6.76, 1.23, 6.7], [5.41, 3.49, 6.88], [5.41, 5.98, 7.85], [6.76, 8.24, 8.02], [5.4, 1.84, 8.98], [6.76, 4.11, 9.1], [6.76, 6.63, 10.06], [5.4, 8.83, 10.3], [6.75, 2.47, 11.17], [5.3, 4.67, 11.24], [5.44, 0.68, 12.54], [5.27, 7.24, 12.54], [5.31, 4.67, 13.83], [6.76, 2.47, 13.9], [5.4, 8.84, 14.77], [6.76, 6.63, 15.01], [6.76, 4.11, 15.97], [5.4, 1.84, 16.09], [6.76, 8.24, 17.05], [5.41, 5.98, 17.22], [5.41, 3.49, 18.19], [6.76, 1.23, 18.36], [5.41, 7.61, 19.29], [6.76, 5.35, 19.48], [6.76, 2.86, 20.43], [5.41, 0.61, 20.61], [6.76, 7.0, 21.56], [5.41, 4.71, 21.7], [5.41, 2.24, 22.72], [6.76, 0.0, 22.88], [0.13, 7.24, 12.54], [-1.36, 5.68, 12.53]], "top_of_the_easiest_route_A": [[1.35, 8.22, 0.0], [1.35, 1.65, 0.0], [1.35, 4.11, 1.18], [0.0, 6.35, 1.33], [0.0, 6.35, 23.74], [1.35, 4.11, 23.9], [4.06, 8.22, 0.0], [4.06, 1.65, 0.0], [4.06, 4.11, 1.18], [2.7, 6.35, 1.33], [2.7, 6.35, 23.74], [4.06, 4.11, 23.9], [6.76, 8.22, 0.0], [6.76, 1.65, 0.0], [6.76, 4.11, 1.18], [5.41, 6.35, 1.33], [5.41, 6.35, 23.74], [6.76, 4.11, 23.9], [1.35, 0.0, 2.19], [0.0, 2.24, 2.35], [-0.0, 4.71, 3.37], [1.35, 6.99, 3.5], [-0.0, 0.61, 4.46], [1.35, 2.86, 4.64], [1.35, 5.35, 5.59], [0.0, 7.61, 5.77], [1.35, 1.23, 6.69], [-0.01, 3.49, 6.87], [-0.0, 5.98, 7.83], [1.35, 8.23, 8.0], [-0.05, 1.84, 8.91], [1.34, 4.13, 9.08], [1.32, 6.63, 10.08], [-0.0, 8.84, 10.31], [1.26, 2.3, 11.01], [0.01, 4.73, 11.31], [-0.07, 0.57, 12.54], [-0.01, 7.18, 12.53], [0.01, 4.73, 13.76], [1.25, 2.3, 14.06], [-0.01, 8.84, 14.76], [1.32, 6.63, 14.99], [1.34, 4.13, 15.99], [-0.05, 1.84, 16.16], [1.35, 8.23, 17.07], [-0.0, 5.98, 17.24], [-0.01, 3.49, 18.2], [1.35, 1.23, 18.38], [0.0, 7.61, 19.3], [1.35, 5.35, 19.48], [1.35, 2.86, 20.44], [-0.0, 0.61, 20.62], [1.35, 6.99, 21.57], [0.0, 4.71, 21.7], [0.0, 2.24, 22.72], [1.35, 0.0, 22.88], [4.05, 0.0, 2.19], [2.7, 2.25, 2.35], [2.7, 4.71, 3.37], [4.06, 6.99, 3.5], [2.7, 0.61, 4.46], [4.06, 2.86, 4.63], [4.06, 5.35, 5.59], [2.7, 7.61, 5.77], [4.05, 1.23, 6.69], [2.71, 3.49, 6.88], [2.71, 5.98, 7.83], [4.05, 8.22, 8.0], [2.7, 1.84, 8.95], [4.07, 4.13, 9.11], [4.12, 6.66, 10.07], [2.7, 8.83, 10.3], [4.03, 2.48, 11.18], [2.78, 4.91, 11.16], [2.7, 0.58, 12.54], [2.68, 7.2, 12.53], [2.78, 4.91, 13.91], [4.03, 2.48, 13.89], [2.7, 8.83, 14.77], [4.12, 6.66, 15.0], [4.07, 4.13, 15.96], [2.7, 1.84, 16.12], [4.05, 8.22, 17.08], [2.71, 5.98, 17.24], [2.71, 3.49, 18.19], [4.05, 1.23, 18.38], [2.7, 7.61, 19.3], [4.06, 5.35, 19.48], [4.06, 2.86, 20.44], [2.7, 0.61, 20.62], [4.06, 7.0, 21.57], [2.7, 4.71, 21.7], [2.7, 2.25, 22.72], [4.05, 0.0, 22.88], [6.76, 0.0, 2.19], [5.41, 2.24, 2.35], [5.41, 4.71, 3.37], [6.76, 6.99, 3.5], [5.4, 0.61, 4.45], [6.76, 2.86, 4.63], [6.76, 5.35, 5.58], [5.41, 7.61, 5.77], [6.75, 1.23, 6.68], [5.41, 3.49, 6.87], [5.42, 5.97, 7.83], [6.76, 8.22, 8.02], [5.39, 1.84, 8.98], [6.76, 4.12, 9.12], [6.78, 6.58, 10.15], [5.42, 8.78, 10.28], [6.73, 2.47, 11.18], [5.43, 4.73, 11.34], [5.39, 0.62, 12.54], [5.4, 7.18, 12.54], [5.43, 4.73, 13.73], [6.73, 2.47, 13.89], [5.42, 8.77, 14.8], [6.78, 6.58, 14.92], [6.76, 4.12, 15.95], [5.39, 1.84, 16.08], [6.76, 8.22, 17.05], [5.42, 5.97, 17.24], [5.41, 3.49, 18.2], [6.75, 1.23, 18.39], [5.41, 7.61, 19.3], [6.76, 5.35, 19.49], [6.76, 2.86, 20.44], [5.4, 0.61, 20.62], [6.76, 7.0, 21.57], [5.41, 4.71, 21.7], [5.41, 2.24, 22.72], [6.76, 0.0, 22.88], [1.98, 3.54, 12.54]]}, "run_times": ["search for forms and paths on the learned potential PET-MAD, 25 runs (95 to 133 atoms): 2 to 2,516 s each on 8 vCPUs (AMD EPYC, Intel Xeon).", "search for forms and paths on the learned potential PET-MAD, 2 runs (131 to 133 atoms): 1,584 to 2,968 s each on 16 vCPUs (Intel Xeon).", "force constants on the learned potential PET-MAD, from which DFT's optimiser starts, 18 runs (131 to 133 atoms): 35 to 239 s each on 8 vCPUs (AMD EPYC, Intel Xeon).", "r²SCAN relaxations of forms, paths and saddles in the DFT code, 22 runs (131 to 133 atoms): 12 to 152 s each on one H100.", "r²SCAN single point, with a search for lower electronic states, in the DFT code, 18 runs (131 to 133 atoms): 45 to 61 s each on one H100.", "PBEsol stresses of the perfect crystal, for its lattice, in the DFT code (2 atoms): 13 s on 16 vCPUs (AMD EPYC).", "PBEsol single point, with a search for lower electronic states, in the DFT code, 9 runs (131 to 133 atoms): 21 to 27 s each on one H100.", "RPBE stresses of the perfect crystal, for its lattice, in the DFT code (2 atoms): 13 s on 16 vCPUs (AMD EPYC).", "RPBE single point, with a search for lower electronic states, in the DFT code, 9 runs (131 to 133 atoms): 23 to 31 s each on one H100.", "r²SCAN single point, with a search for lower electronic states, in the DFT code (132 atoms): 42 s on one H200.", "PBEsol single point, with a search for lower electronic states, in the DFT code (132 atoms): 19 s on one H200.", "RPBE single point, with a search for lower electronic states, in the DFT code (132 atoms): 22 s on one H200.", "r²SCAN relaxations of forms, paths and saddles in the DFT code, 9 runs (95 to 97 atoms): 192 to 871 s each on 8 vCPUs (AMD EPYC, AMD EPYC 9755, Intel Xeon 6975P-C).", "r²SCAN single point, with a search for lower electronic states, in the DFT code, 8 runs (95 to 97 atoms): 652 to 1,571 s each on 8 vCPUs (AMD EPYC, AMD EPYC 9755).", "PBEsol single point, with a search for lower electronic states, in the DFT code, 7 runs (95 to 97 atoms): 238 to 541 s each on 8 vCPUs (AMD EPYC, AMD EPYC 9755, Intel Xeon 6975P-C).", "RPBE single point, with a search for lower electronic states, in the DFT code, 7 runs (95 to 97 atoms): 251 to 551 s each on 8 vCPUs (AMD EPYC, AMD EPYC 9755, Intel Xeon)."]}